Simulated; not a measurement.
{"material": "amorphous Ge₂₂Si₁₆As₁₁S₄₃.₄Se₇.₇", "family": "chalcogenide glasses", "design": {"Ge": 22, "As": 11, "Sb": 0, "Si": 16, "Ga": 0, "chalcogens": {"S": 85, "Se": 15}}, "nominal_atomic_percent": {"Ge": 22, "Si": 16, "As": 11, "S": 43.35, "Se": 7.65}, "method": "One small cell of this glass, which a learned potential quenched from the melt. r²SCAN-D3 in the DFT code relaxed the atoms without spin, in a cell whose volume the potential had set, and HSE06 was run on the result. A gap lies between a cell's highest filled and lowest empty levels at Γ. The gap without tail states leaves about four orbitals per hundred atoms out of each band. The formation energy is from the elements' crystals, with no correction. The quench is many orders of magnitude faster than any real melt's, and the glass has no hydrogen or pores, so a deposited film may be denser or lighter. This composition may crystallise or unmix when it is really melted. In tests r²SCAN-D3 lowered the potential's resting cells by 20 to 75 meV/atom, so the potential's structures are approximate.", "check_against_measurements": "None of these values has been checked against measurements.", "atoms_in_the_cell": {"As": 10, "Ge": 18, "S": 36, "Se": 6, "Si": 13}, "shows_crystalline_order": false, "formation_energy_ev_per_atom": -0.303, "r2scan_gap_ev": 0.693, "r2scan_gap_without_tail_states_ev": 1.647, "hse06_gap_ev": 1.193, "hse06_gap_without_tail_states_ev": 2.143, "relaxation": {"converged": true, "steps": 14, "energy_change_ev": -2.138, "largest_force_left_ev_per_angstrom": 0.059}, "structure_from_the_learned_potential": {"cubic_cell_side_angstrom": 13.191, "positions_angstrom": {"As": [[3.225, 10.767, 3.049], [4.477, 1.271, 12.303], [4.628, 12.666, 0.829], [3.381, 5.567, 7.136], [1.934, 9.29, 6.692], [2.239, 12.066, 1.162], [2.932, 11.074, 10.815], [8.007, 8.17, 3.616], [2.546, 6.731, 3.293], [3.357, 3.728, 5.452]], "Ge": [[3.038, 8.665, 1.805], [2.799, 2.549, 0.495], [1.604, 1.056, 2.233], [2.153, 8.724, 11.116], [0.268, 0.47, 11.27], [3.174, 7.45, 5.537], [12.81, 2.367, 7.885], [7.336, 10.247, 2.18], [4.736, 10.792, 12.457], [1.327, 10.149, 4.475], [8.971, 0.068, 11.427], [1.195, 8.546, 0.176], [11.544, 8.695, 2.364], [11.946, 7.926, 6.245], [0.718, 6.189, 9.51], [1.729, 0.241, 4.638], [0.736, 12.311, 8.108], [0.96, 2.377, 5.691]], "S": [[12.801, 11.56, 10.161], [4.814, 11.704, 7.646], [3.551, 4.705, 0.812], [7.639, 1.468, 10.053], [9.215, 11.422, 3.104], [1.099, 5.475, 7.416], [13.134, 3.683, 4.128], [9.456, 6.959, 11.363], [10.534, 9.798, 5.846], [10.563, 7.772, 8.469], [10.554, 6.264, 5.397], [9.344, 11.849, 9.593], [4.933, 4.449, 3.882], [4.936, 2.326, 6.292], [7.079, 1.603, 3.449], [8.571, 9.355, 0.361], [7.483, 7.092, 6.699], [13.162, 11.91, 4.515], [6.329, 2.179, 0.032], [1.26, 1.216, 9.141], [6.623, 4.786, 10.898], [10.654, 6.774, 1.541], [0.42, 6.413, 0.232], [4.815, 8.643, 8.791], [5.034, 8.799, 5.323], [11.178, 1.285, 10.781], [8.06, 3.915, 5.468], [6.412, 10.962, 10.923], [11.772, 0.056, 7.498], [1.17, 3.289, 12.28], [9.282, 3.618, 12.325], [7.31, 6.094, 0.767], [10.038, 3.506, 2.504], [9.404, 4.732, 8.426], [12.199, 5.001, 10.407], [12.546, 1.177, 1.761]], "Se": [[10.504, 1.22, 4.889], [0.309, 7.969, 3.674], [12.517, 9.982, 0.641], [0.215, 8.476, 9.761], [2.859, 6.078, 10.715], [4.889, 8.622, 0.269]], "Si": [[6.252, 3.06, 4.777], [1.999, 5.217, 12.68], [8.708, 7.565, 1.439], [10.455, 6.014, 9.714], [8.221, 5.44, 12.145], [7.423, 2.906, 11.536], [11.673, 2.376, 3.31], [11.176, 12.789, 9.489], [4.242, 9.744, 7.031], [8.897, 2.573, 4.039], [9.884, 9.601, 3.877], [4.857, 10.636, 9.513], [9.348, 6.486, 7.131]]}}, "structure_relaxed_by_dft": {"cubic_cell_side_angstrom": 13.191, "positions_angstrom": {"As": [[3.393, 10.867, 3.033], [4.39, 1.226, 12.255], [4.593, 12.717, 0.857], [3.599, 5.727, 7.148], [1.968, 9.312, 6.698], [2.231, 12.058, 1.138], [2.967, 10.985, 10.843], [7.952, 8.091, 3.744], [2.216, 6.923, 3.322], [3.448, 3.628, 5.743]], "Ge": [[3.012, 8.784, 1.849], [2.75, 2.559, 0.444], [1.659, 1.07, 2.232], [1.901, 8.822, 11.237], [0.104, 0.681, 11.276], [3.242, 7.578, 5.476], [12.827, 2.311, 7.857], [7.262, 10.2, 2.384], [4.722, 10.788, 12.537], [1.516, 10.316, 4.511], [8.638, 13.134, 11.045], [1.056, 8.622, 0.355], [10.879, 9.086, 1.874], [11.903, 7.618, 6.361], [0.78, 6.33, 9.441], [2.342, 0.353, 4.546], [1.013, 12.371, 8.355], [1.102, 2.266, 5.629]], "S": [[12.769, 11.676, 10.24], [4.968, 11.631, 7.724], [3.633, 4.685, 0.715], [7.421, 1.506, 9.814], [8.846, 11.474, 3.586], [1.366, 5.377, 7.493], [0.041, 3.713, 4.171], [9.533, 6.831, 11.412], [10.989, 9.737, 5.689], [10.345, 7.729, 8.432], [10.39, 6.085, 5.512], [9.31, 11.915, 9.121], [4.595, 4.022, 3.854], [5.088, 2.3, 6.515], [7.108, 1.444, 3.532], [8.861, 9.289, 0.565], [7.166, 6.791, 7.061], [0.391, 12.215, 4.589], [6.288, 2.09, 13.121], [1.368, 1.382, 9.284], [6.56, 4.819, 10.871], [10.769, 6.818, 1.678], [0.398, 6.444, 0.353], [4.84, 8.549, 8.729], [5.108, 8.889, 5.246], [11.115, 1.342, 10.488], [7.963, 4.041, 5.192], [6.43, 10.818, 11.002], [12.115, 13.12, 7.379], [1.121, 3.42, 12.266], [9.165, 3.443, 12.268], [7.378, 5.982, 0.811], [10.1, 3.45, 2.439], [9.452, 4.545, 8.532], [12.349, 5.022, 10.158], [12.616, 1.195, 1.765]], "Se": [[10.54, 1.267, 4.906], [0.298, 8.322, 3.67], [12.38, 10.049, 0.275], [0.166, 8.578, 9.608], [2.818, 6.459, 10.84], [4.822, 8.55, 0.262]], "Si": [[6.222, 2.924, 4.776], [1.971, 5.292, 12.754], [8.729, 7.394, 1.661], [10.449, 5.98, 9.664], [8.218, 5.342, 12.129], [7.288, 2.881, 11.398], [11.766, 2.399, 3.307], [11.175, 12.791, 9.278], [4.286, 9.727, 7.002], [8.923, 2.555, 3.985], [9.742, 9.628, 4.008], [4.891, 10.5, 9.549], [9.087, 6.279, 7.198]]}}, "run_times": ["a learned potential's quench at 0.5 K/ps in LAMMPS, 4 melts to a run, 4 runs (399 to 401 atoms): 6,349 to 7,077 s each on 4 vCPUs (AMD EPYC).", "a learned potential's quench of 6 small cells in LAMMPS (78 atoms): 237 s on 4 vCPUs (AMD EPYC).", "r²SCAN-D3 relaxation, 6 runs (78 to 83 atoms): 43 to 391 s each on 16 vCPUs (AMD EPYC, Intel Xeon).", "r²SCAN-D3 single point, 6 runs (78 to 83 atoms): 9 to 33 s each on 16 vCPUs (AMD EPYC, Intel Xeon).", "HSE06 single point, 6 runs (78 to 83 atoms): 19 to 66 s each on 16 vCPUs (AMD EPYC, Intel Xeon)."]}